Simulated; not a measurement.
{"series": "Selective deposition: Ru(tmm)(CO)₃ [tricarbonyl(trimethylenemethane)ruthenium] on a layer of HBpin [pinacolborane] on each surface", "what_changes": "the surface", "about": "These values are gathered from the members' own records, and the series may have further members that aren't given here. A pair of members is compared in the methods that have both. The methods disagree on it if two put it in opposite orders, each by more than any stated margin, and it's otherwise too close to tell if one is within that margin. Signs are counted likewise. A percentage is null where the mean size is within the margin. Agreement between methods doesn't show that they're right.", "quantities": [{"quantity": "the whole precursor's adsorption energy on the full layer, in eV", "methods_and_checks": ["Plane-wave PAW DFT on slabs in the DFT code. Learned potentials proposed the structures, r²SCAN+rVV10 converged them, and any other method is a single point on those. Energies have no zero-point terms. Each member has the fastest of its searched reactions, by transition-state theory at 250 °C and 10 Pa, so the sort can change along the series. A product can fall back until its by-product leaves, or until a further step uses it up, which is assumed to take a second. An H atom that splits off an arriving molecule on a metal is assumed not to return. The layer is one packing in a small periodic cell, on an ideal slab, and a missing molecule repeats in every cell. A real layer has a range of gaps, and boundaries and dirt, and can spread aside to make room. A co-reactant can also change it, as by hydrolysing a silane's remaining ligands. So these numbers don't say whether a real film grows. No barrier in a layer has been checked against a measurement. Forty cases on layers were searched again, from another seed and with twice the effort. In r²SCAN+rVV10, 76 bound states moved by 0.06 eV on average (5% of the binding), and three were lower by 0.2 to 0.9 eV. 126 reactions' tops moved by 0.15 eV (13% of their mean distance from the gas's level): 12 were lower by 0.2 to 1.3 eV, and 14 higher by 0.2 to 1.0. So the fastest rate at 250 °C moved over a hundredfold on 17 of 75 faces. Both searches share their potentials and their rules for sites, and can miss the same path. These are calculated steps on ideal slabs, and no forecast of whether or where a film grows, even where the methods agree. A rule that we built on such steps called 22 of 50 published cases of selective deposition rightly (44%), where always saying “no selectivity” gets 25."], "members": [{"member": "amorphous Si₃N₄ with 4.3 NH₂ and 4.3 NH per nm²", "r²SCAN+rVV10": -0.56, "rev-vdW-DF2": -0.47, "optB88-vdW": -0.76, "HSE06-D3(BJ)": -0.57, "ωB97M-V": -0.64}, {"member": "bare Ru(0001)", "r²SCAN+rVV10": -0.5, "rev-vdW-DF2": -0.36, "optB88-vdW": -0.54}]}, {"quantity": "the energy of the fastest reaction's top on the full layer, from the reactants, in eV", "methods_and_checks": ["Plane-wave PAW DFT on slabs in the DFT code. Learned potentials proposed the structures, r²SCAN+rVV10 converged them, and any other method is a single point on those. Energies have no zero-point terms. Each member has the fastest of its searched reactions, by transition-state theory at 250 °C and 10 Pa, so the sort can change along the series. A product can fall back until its by-product leaves, or until a further step uses it up, which is assumed to take a second. An H atom that splits off an arriving molecule on a metal is assumed not to return. The layer is one packing in a small periodic cell, on an ideal slab, and a missing molecule repeats in every cell. A real layer has a range of gaps, and boundaries and dirt, and can spread aside to make room. A co-reactant can also change it, as by hydrolysing a silane's remaining ligands. So these numbers don't say whether a real film grows. No barrier in a layer has been checked against a measurement. Forty cases on layers were searched again, from another seed and with twice the effort. In r²SCAN+rVV10, 76 bound states moved by 0.06 eV on average (5% of the binding), and three were lower by 0.2 to 0.9 eV. 126 reactions' tops moved by 0.15 eV (13% of their mean distance from the gas's level): 12 were lower by 0.2 to 1.3 eV, and 14 higher by 0.2 to 1.0. So the fastest rate at 250 °C moved over a hundredfold on 17 of 75 faces. Both searches share their potentials and their rules for sites, and can miss the same path. These are calculated steps on ideal slabs, and no forecast of whether or where a film grows, even where the methods agree. A rule that we built on such steps called 22 of 50 published cases of selective deposition rightly (44%), where always saying “no selectivity” gets 25."], "members": [{"member": "amorphous Si₃N₄ with 4.3 NH₂ and 4.3 NH per nm²", "note": "[C₆H₁₂BO₂]* + Ru(tmm)(CO)₃ → [C₆H₁₂BO₂]Ru(tmm)(CO)₂* + CO, where the inhibitor's group is in square brackets.", "r²SCAN+rVV10": 1.61, "rev-vdW-DF2": 1.8, "optB88-vdW": 1.28, "HSE06-D3(BJ)": 1.68, "ωB97M-V": 1.23}, {"member": "bare Ru(0001)", "note": "Ru(tmm)(CO)₃ → C₇H₅O₃Ru* + H*, by C–H scission. Its top is a constrained structure, and no saddle. Somewhere on its path inhibitors have moved across the face, with no barrier calculated for that.", "r²SCAN+rVV10": 1.11, "rev-vdW-DF2": 1.57, "optB88-vdW": 1.39}]}, {"quantity": "the whole precursor's adsorption energy on the layer with one molecule missing, in eV", "methods_and_checks": ["Plane-wave PAW DFT on slabs in the DFT code. Learned potentials proposed the structures, r²SCAN+rVV10 converged them, and any other method is a single point on those. Energies have no zero-point terms. Each member has the fastest of its searched reactions, by transition-state theory at 250 °C and 10 Pa, so the sort can change along the series. A product can fall back until its by-product leaves, or until a further step uses it up, which is assumed to take a second. An H atom that splits off an arriving molecule on a metal is assumed not to return. The layer is one packing in a small periodic cell, on an ideal slab, and a missing molecule repeats in every cell. A real layer has a range of gaps, and boundaries and dirt, and can spread aside to make room. A co-reactant can also change it, as by hydrolysing a silane's remaining ligands. So these numbers don't say whether a real film grows. No barrier in a layer has been checked against a measurement. Forty cases on layers were searched again, from another seed and with twice the effort. In r²SCAN+rVV10, 76 bound states moved by 0.06 eV on average (5% of the binding), and three were lower by 0.2 to 0.9 eV. 126 reactions' tops moved by 0.15 eV (13% of their mean distance from the gas's level): 12 were lower by 0.2 to 1.3 eV, and 14 higher by 0.2 to 1.0. So the fastest rate at 250 °C moved over a hundredfold on 17 of 75 faces. Both searches share their potentials and their rules for sites, and can miss the same path. These are calculated steps on ideal slabs, and no forecast of whether or where a film grows, even where the methods agree. A rule that we built on such steps called 22 of 50 published cases of selective deposition rightly (44%), where always saying “no selectivity” gets 25."], "members": [{"member": "amorphous Si₃N₄ with 4.3 NH₂ and 4.3 NH per nm²", "r²SCAN+rVV10": -0.79, "rev-vdW-DF2": -0.67, "optB88-vdW": -0.97, "HSE06-D3(BJ)": -0.88, "ωB97M-V": -0.89}, {"member": "bare Ru(0001)", "r²SCAN+rVV10": -4.09, "rev-vdW-DF2": -3.43, "optB88-vdW": -3.33}]}, {"quantity": "the energy of the fastest reaction's top on the layer with one molecule missing, from the reactants, in eV", "methods_and_checks": ["Plane-wave PAW DFT on slabs in the DFT code. Learned potentials proposed the structures, r²SCAN+rVV10 converged them, and any other method is a single point on those. Energies have no zero-point terms. Each member has the fastest of its searched reactions, by transition-state theory at 250 °C and 10 Pa, so the sort can change along the series. A product can fall back until its by-product leaves, or until a further step uses it up, which is assumed to take a second. An H atom that splits off an arriving molecule on a metal is assumed not to return. The layer is one packing in a small periodic cell, on an ideal slab, and a missing molecule repeats in every cell. A real layer has a range of gaps, and boundaries and dirt, and can spread aside to make room. A co-reactant can also change it, as by hydrolysing a silane's remaining ligands. So these numbers don't say whether a real film grows. No barrier in a layer has been checked against a measurement. Forty cases on layers were searched again, from another seed and with twice the effort. In r²SCAN+rVV10, 76 bound states moved by 0.06 eV on average (5% of the binding), and three were lower by 0.2 to 0.9 eV. 126 reactions' tops moved by 0.15 eV (13% of their mean distance from the gas's level): 12 were lower by 0.2 to 1.3 eV, and 14 higher by 0.2 to 1.0. So the fastest rate at 250 °C moved over a hundredfold on 17 of 75 faces. Both searches share their potentials and their rules for sites, and can miss the same path. These are calculated steps on ideal slabs, and no forecast of whether or where a film grows, even where the methods agree. A rule that we built on such steps called 22 of 50 published cases of selective deposition rightly (44%), where always saying “no selectivity” gets 25."], "members": [{"member": "amorphous Si₃N₄ with 4.3 NH₂ and 4.3 NH per nm²", "note": "Ru(tmm)(CO)₃ → Ru(tmm)(CO)₂* + CO.", "r²SCAN+rVV10": 0.91, "rev-vdW-DF2": 0.97, "optB88-vdW": 0.6, "HSE06-D3(BJ)": 0.9, "ωB97M-V": 0.82}, {"member": "bare Ru(0001)", "note": "Ru(tmm)(CO)₃ → Ru(tmm)(CO)₂* + CO*. Its top is a constrained structure, and no saddle.", "r²SCAN+rVV10": -4.08, "rev-vdW-DF2": -3.48, "optB88-vdW": -3.4}]}]}